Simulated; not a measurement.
{"formula": "MgZrRh", "space_group": "Pnma", "property": "plasma frequency and Fermi velocity", "method": {"name": "r²SCAN", "program": "The DFT code and BoltzTraP2 26.3.1", "known_error": "In our tests on 28 metals, its plasma frequencies missed the measured ones by 13% in the median and were mostly too high, most of all in the magnets Fe and FeSn, at 1.7 and 2.6 times the measured."}, "notes": ["BoltzTraP2 interpolated the bands from 408 irreducible k-points. The sums over the Fermi surface are at 300 K, without spin–orbit coupling. The plasma frequency is Drude's, unscreened. All electrons are taken to have one mean free path λ, which isn't calculated. Correlations that make electrons heavier are left out."], "caution": "The crystal's structure or ground state is in some doubt; see the notes after the results.", "structure": {"cell": {"a": 5.609, "b": 4.735, "c": 8.202}, "sites": [["Mg", "4c", 0.013, 0.25, 0.2248], ["Zr", "4c", 0.1817, 0.25, 0.5887], ["Rh", "4c", 0.2074, 0.25, 0.9287]], "relaxed_in": "r²SCAN", "starting_structure": "a guess, made by putting other elements into another crystal's structure, and relaxing or resizing it with learned potentials"}, "values": {"plasma_frequency_eV": 3.68, "rms_fermi_velocity_1e5_m_per_s": 4.01, "resistivity_times_mean_free_path_1e-16_ohm_m2": 15.1, "lowest_plasma_frequency_eV": 3.17, "highest_plasma_frequency_eV": 3.97, "resistivity_times_mean_free_path_along_best_axis_1e-16_ohm_m2": 13.3, "resistivity_times_mean_free_path_along_worst_axis_1e-16_ohm_m2": 20.0}, "ground_state": {"method": "r²SCAN", "program": "dft", "energy_above_hull_meV_per_atom": 0, "magnetic_order": "none"}, "notes_on_the_results": {"notes": ["The plasma frequency is 3.97 eV along c, 3.85 along a and 3.17 along b, with a root mean square of 3.68. On their own k-mesh, these sums have 0.59 states per eV and atom at the Fermi level.", "The resistivity times λ is 13.3 × 10⁻¹⁶ Ω m² along c, 13.6 along a and 20.0 along b, with a harmonic mean of 15.1.", "The remaining notes are on the crystal's structure and ground state.", "Learned potentials relaxed some other structures of this formula and put them higher, and DFT didn't calculate them, so one may still be lower."]}, "run_times": {"this_property": ["r²SCAN single point with band energies, 5 runs (12 atoms, 224 k-points): from 12 s (bands at 72 k-points) to 25 s (bands at 408 k-points) on 16 vCPUs, summing to 75 s.", "BoltzTraP2, band interpolation and Boltzmann transport, 3 runs (12 atoms, 6 bands): from 3 s (72 irreducible k-points) to 4 s (408 irreducible k-points) on 4 vCPUs (AMD EPYC), summing to 10 s.", "Together these used 21 vCPU-minutes."]}}